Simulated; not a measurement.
{"formula": "Cu10Ge3", "space_group": "P6_3/m", "property": "plasma frequency and Fermi velocity", "method": {"name": "r²SCAN", "program": "The DFT code and BoltzTraP2 26.3.1", "known_error": "In our tests on 28 metals, its plasma frequencies missed the measured ones by 13% in the median and were mostly too high, most of all in the magnets Fe and FeSn, at 1.7 and 2.6 times the measured."}, "notes": ["BoltzTraP2 interpolated the bands from 4122 irreducible k-points. The sums over the Fermi surface are at 300 K, without spin–orbit coupling. The plasma frequency is Drude's, unscreened. All electrons are taken to have one mean free path λ, which isn't calculated. Correlations that make electrons heavier are left out."], "caution": "The crystal's structure or ground state is in some doubt; see the notes after the results.", "values": {"plasma_frequency_eV": 5.53, "rms_fermi_velocity_1e5_m_per_s": 8.54, "resistivity_times_mean_free_path_1e-16_ohm_m2": 14.2, "lowest_plasma_frequency_eV": 5.32, "highest_plasma_frequency_eV": 5.63, "resistivity_times_mean_free_path_along_best_axis_1e-16_ohm_m2": 14.0, "resistivity_times_mean_free_path_along_worst_axis_1e-16_ohm_m2": 14.5}, "structure": {"cell": {"a": 7.091, "c": 7.479}, "sites": [["Cu", "2b", 0, 0, 0], ["Cu", "2c", "1/3", "2/3", 0.25], ["Cu", "4f", "1/3", "2/3", 0.5868], ["Cu", "12i", 0.0262, 0.3503, 0.0819], ["Ge", "6h", 0.3213, 0.3036, 0.25]], "relaxed_in": "r²SCAN", "starting_structure": "a guess, made by putting other elements into another crystal's structure, and relaxing or resizing it with learned potentials"}, "ground_state": {"method": "r²SCAN", "program": "dft", "energy_above_hull_meV_per_atom": 55, "magnetic_order": "none"}, "notes_on_the_results": {"notes": ["The plasma frequency is 5.63 eV in the ab plane and 5.32 along c, with a root mean square of 5.53. On their own k-mesh, these sums have 0.20 states per eV and atom at the Fermi level.", "The resistivity times λ is 14.0 × 10⁻¹⁶ Ω m² in the ab plane and 14.5 along c, with a harmonic mean of 14.2.", "The remaining notes are on the crystal's structure and ground state.", "Another structure of this formula, one built by analogy with a form of Cu₁₀Sn₃, in space group P6_3, lies 19 meV per atom below the crystal."]}, "run_times": {"this_property": ["r²SCAN single point with band energies, 25 runs (26 atoms, 6×6×6 k-mesh): from 32 s (bands at 203 k-points) to 3.6 min (bands at 374 k-points) on 16 vCPUs, summing to 35 min.", "BoltzTraP2, band interpolation and Boltzmann transport, 5 runs (26 atoms): from 7 s (7 bands, 36 irreducible k-points) to 16 s (8 bands, 1,482 irreducible k-points) on 4 vCPUs (Intel Xeon), summing to 47 s.", "BoltzTraP2, band interpolation and Boltzmann transport (26 atoms, 8 bands, 4,122 irreducible k-points): 65 s on 32 vCPUs (Intel Xeon).", "Together these used 9.9 vCPU-hours."]}}